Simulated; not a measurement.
{"formula": "Li4B9S9", "space_group": "P-1", "property": "effective masses", "method": {"name": "r²SCAN without spin–orbit coupling or phonons, as the bare bands' conductivity masses, averaged over each edge's carriers at 300 K", "program": "The DFT code and BoltzTraP2 26.3.1", "known_error": "We have no test on bands as narrow as its holes', whose masses depend strongly on the functional, and whose real carriers often hop as small polarons, while in our tests the electrons' masses of 12 semiconductors were 8% off HSE06's."}, "notes": ["A carrier's mass is the harmonic mean over directions.", "The distance to the next band is the least at one k-point, among the states within 0.1 eV of the edge.", "Coordinates of k are in the reciprocal axes of the conventional cell.", "The remaining notes are on the crystal's structure and ground state.", "The gap in r²SCAN is typically 20 to 30% too narrow, by our tests."], "caution": "The crystal's structure or ground state is in some doubt; see the notes after the results.", "values": {"electron_mass_mₑ": 2.4, "electron_masses_by_direction_mₑ": {"at 11° from c": 1.6, "at 20° from [1−10]": 2.7, "at 24° from the normal to the ac plane": 3.8}, "electron_density_of_states_mass_mₑ": 2.9, "effective_density_of_conduction_states_at_300_K_per_cm3": 1.3e+20, "conduction_bottom_at": "near k = (0, 0.32, −0.12)", "distance_to_the_next_conduction_band_eV": 0.15, "hole_mass_mₑ": 3.4, "hole_masses_by_direction_mₑ": {"at 11° from [111]": 1.6, "at 6° from [01−1]": 5.1, "at 12° from [1−1−1]": 15}, "hole_density_of_states_mass_mₑ": 3.5, "effective_density_of_valence_states_at_300_K_per_cm3": 1.7e+20, "valence_top_at": "zone-boundary point k = (0, 0.5, 0)", "distance_to_the_next_valence_band_eV": 0.16}, "structure": {"cell": {"a": 9.434, "b": 8.824, "c": 9.366, "alpha": 89.88, "beta": 96.38, "gamma": 93.77}, "sites": [["Li", "2i", 0.2154, 0.3455, 0.3638], ["Li", "2i", 0.1145, 0.7041, 0.3925], ["Li", "2i", 0.1453, 0.4581, 0.9234], ["Li", "2i", 0.4901, 0.3852, 0.6358], ["B", "2i", 0.2341, 0.6658, 0.1448], ["B", "2i", 0.2274, 0.1715, 0.674], ["B", "2i", 0.3528, 0.949, 0.0829], ["B", "2i", 0.3518, 0.0973, 0.9508], ["B", "2i", 0.3665, 0.903, 0.8996], ["B", "2i", 0.3708, 0.6991, 0.6738], ["B", "2i", 0.4531, 0.1245, 0.1218], ["B", "2i", 0.472, 0.8148, 0.038], ["B", "2i", 0.4705, 0.0512, 0.8262], ["S", "2i", 0.1057, 0.5131, 0.1815], ["S", "2i", 0.0956, 0.2057, 0.5311], ["S", "2i", 0.1923, 0.8621, 0.1592], ["S", "2i", 0.194, 0.1913, 0.8644], ["S", "2i", 0.2391, 0.7802, 0.7748], ["S", "2i", 0.3179, 0.5772, 0.5212], ["S", "2i", 0.4084, 0.6193, 0.0914], ["S", "2i", 0.4061, 0.1115, 0.6403], ["S", "2i", 0.439, 0.2597, 0.27]], "relaxed_in": "r²SCAN", "starting_structure": "a guess, made by putting other elements into another crystal's structure, and relaxing or resizing it with learned potentials"}, "ground_state": {"method": "r²SCAN", "program": "dft", "energy_above_hull_meV_per_atom": 0, "magnetic_order": "none"}, "notes_on_the_results": {"notes": ["The remaining notes are on the crystal's structure and ground state.", "The crystal's relaxation moved far from the starting structure."]}, "run_times": {"this_property": ["r²SCAN single point with band energies, 6 runs (44 atoms, 16 k-points): from 7 s (bands at 1 k-point) to 92 s (bands at 114 k-points) on 16 vCPUs, summing to 4.8 min.", "BoltzTraP2, band interpolation and Boltzmann transport (44 atoms, 7 bands, 401 irreducible k-points): 6 s on 4 vCPUs (AMD EPYC).", "Together these used 77 vCPU-minutes."]}}